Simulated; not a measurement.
{"formula": "Ag2WO2F4", "space_group": "Pbcn", "property": "Bader charges", "method": {"name": "r²SCAN, with Bader's analysis of the density", "program": "our DFT code", "known_error": "In our tests on over 100 crystals, our DFT code's and VASP's mean charges of an element differed by 0.01 e in the median, and by about 0.3 e at most, in perchlorates, where our DFT code's match a calculation with all the electrons."}, "notes": ["Sites are numbered by element in the order of the structure's list, and are given only where an element's atoms differ by 0.05 e or more.", "A Bader charge is not an oxidation state: in a salt it's usually smaller, and in an alloy it also counts how the atoms share the space.", "Our own script averages the atoms' charges, and gives any maximum of the density on a bond between two like atoms of a non-metal or metalloid to those atoms.", "The values leave out spin–orbit coupling.", "The remaining notes are on the crystal's structure and ground state.", "r²SCAN puts Cu's and Ag's filled d levels too high, so such a compound's gap is typically 1 to 2 eV too narrow, and can close."], "values": {"mean_charges_e": {"Ag": 0.82, "W": 3.19, "O": -0.99, "F": -0.71}, "charges_of_unlike_sites_e": {"F1": -0.74, "F2": -0.69}, "mean_basin_volumes_Å3": {"Ag": 19.8, "W": 9.0, "O": 15.0, "F": 14.3}}, "structure": {"cell": {"a": 5.121, "b": 20.084, "c": 5.334}, "sites": [["Ag", "4c", 0, 0.0391, 0.25], ["Ag", "4c", 0, 0.7355, 0.25], ["W", "4c", 0, 0.3945, 0.25], ["O", "8d", 0.2178, 0.4489, 0.1035], ["F", "8d", 0.1973, 0.3146, 0.1029], ["F", "8d", 0.2149, 0.376, 0.5351]], "relaxed_in": "r²SCAN", "starting_structure": "a guess, made by putting other elements into another crystal's structure, and relaxing or resizing it with learned potentials"}, "ground_state": {"method": "r²SCAN", "program": "our DFT code", "energy_above_hull_meV_per_atom": 0, "magnetic_order": "none"}, "run_times": {"this_property": ["Our DFT code, r²SCAN single point with Bader charges (36 atoms, 72 k-points): 28 s on 16 vCPUs (AMD EPYC)."]}}